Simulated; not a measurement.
{"series": "Adsorption of CH4 on α-Al₂O₃(1-102)", "what_changes": "how the surface is ended", "about": "These values are gathered from the members' own records, and the series may have further members that aren't given here. A pair of members is compared in the methods that have both. The methods disagree on it if two put it in opposite orders, each by more than any stated margin, and it's otherwise too close to tell if one is within that margin. Signs are counted likewise. A percentage is null where the mean size is within the margin. Agreement between methods doesn't show that they're right.", "quantities": [{"quantity": "adsorption energy, in eV", "methods_and_checks": ["Plane-wave PAW DFT, with one adsorbate in a periodic slab's cell. A learned potential proposed the poses, r²SCAN+rVV10 relaxed the best, and the other functionals took its lowest structure, which they relaxed again on metals and left as it was elsewhere, so another form may be lower in them. Each value is for the lowest structure found in which the adsorbate stays whole, counted from the clean slab and the free adsorbate, and is negative for binding. A member that reacted in every start, or in effect in its lowest structure, is missing. Reactions weren't searched for and no barrier was calculated, so a member with no remark on a lower product may be only metastable too. Members can also differ in their cell, as each one's coverage shows, and unlike surfaces in their slab's thickness and in how fully they're ended."], "members": [{"member": "bare α-Al₂O₃(1-102)", "note": "0.8 per nm²; no bond to the surface", "r²SCAN+rVV10": -0.31, "rev-vdW-DF2": -0.24, "RPBE-D3": -0.25, "HSE06-D3": -0.34, "ωB97M-V": -0.33}, {"member": "fluorinated α-Al₂O₃(1-102), with 8.2 terminal F and 8.2 bridging F per nm²", "note": "0.8 per nm²; C bonded to the surface's Al at 2.36 Å, with 2 Al–O and 1 Al–F bonds of the slab opened; counted from a metastable form of the clean slab; its class is unchecked against measurements; its own record has a doubt. It lies below a loosely held pose only in r²SCAN+rVV10 and ωB97M-V, and is 15 to 38% less bound than that in the other three functionals.", "r²SCAN+rVV10": -0.21, "rev-vdW-DF2": -0.08, "RPBE-D3": -0.08, "HSE06-D3": -0.11, "ωB97M-V": -0.2}, {"member": "hydroxylated α-Al₂O₃(1-102), with 4.1 terminal OH and 4.1 bridging OH per nm²", "note": "0.8 per nm²; no bond to the surface; counted from a metastable form of the clean slab; its class is unchecked against measurements", "r²SCAN+rVV10": -0.22, "rev-vdW-DF2": -0.17, "RPBE-D3": -0.22, "HSE06-D3": -0.23, "ωB97M-V": -0.23}], "agreement": {"margin": 0.05, "all methods": {"on_each_member's_sign": {"agree": 3, "disagree": 0}, "on_each_pair's_order": {"agree": 1, "disagree": 0, "too_close_to_tell": 2}}, "rev-vdW-DF2 against r²SCAN+rVV10": {"on_each_member's_sign": {"agree": 3, "disagree": 0}, "on_each_pair's_order": {"agree": 2, "disagree": 0, "too_close_to_tell": 1}, "mean_difference": 0.0833, "mean_absolute_difference_as_percent_of_the_mean_size": 33.8, "mean_absolute_difference_in_changes_between_members_as_percent_of_their_mean_size": 80.0}, "RPBE-D3 against r²SCAN+rVV10": {"on_each_member's_sign": {"agree": 3, "disagree": 0}, "on_each_pair's_order": {"agree": 1, "disagree": 0, "too_close_to_tell": 2}, "mean_difference": 0.0633, "mean_absolute_difference_as_percent_of_the_mean_size": 25.7, "mean_absolute_difference_in_changes_between_members_as_percent_of_their_mean_size": 130.0}, "HSE06-D3 against r²SCAN+rVV10": {"on_each_member's_sign": {"agree": 3, "disagree": 0}, "on_each_pair's_order": {"agree": 2, "disagree": 0, "too_close_to_tell": 1}, "mean_difference": 0.02, "mean_absolute_difference_as_percent_of_the_mean_size": 18.9, "mean_absolute_difference_in_changes_between_members_as_percent_of_their_mean_size": 130.0}, "ωB97M-V against r²SCAN+rVV10": {"on_each_member's_sign": {"agree": 3, "disagree": 0}, "on_each_pair's_order": {"agree": 2, "disagree": 0, "too_close_to_tell": 1}, "mean_difference": -0.00667, "mean_absolute_difference_as_percent_of_the_mean_size": 5.4, "mean_absolute_difference_in_changes_between_members_as_percent_of_their_mean_size": 30.0}}}]}